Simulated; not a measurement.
{"series": "Diffusion of the Ni vacancy along interfaces of NiAl (CsCl type)", "what_changes": "the liner or cap", "about": "These values are gathered from the members' own records, and the series may have further members that aren't given here. A pair of members is compared in the methods that have both. The methods disagree on it if two put it in opposite orders, each by more than any stated margin, and it's otherwise too close to tell if one is within that margin. Signs are counted likewise. A percentage is null where the mean size is within the margin. Agreement between methods doesn't show that they're right.", "quantities": [{"quantity": "migration barrier in the easiest direction, in eV", "methods_and_checks": ["r²SCAN forms and saddles in the DFT code, from a learned potential's search, with the other methods as single points on those structures, scaled to their own lattices. They're at 0 K, with one defect in a small periodic cell. Each migration barrier counts from the lowest state in its own cell, so an interface that binds the mover can have a higher one than the crystal and still carry more. A migration barrier leaves out the cost of forming the defect. Antisites weren't sought beside a guest, while one of the host's own defects stands for any small group that was found with that atom less or more. Guests weren't tried inside the liner or cap. This sort missed its lab check, of activation energies along wires' interfaces. Differences between liners or caps were off by 0.39 eV, or 128% of their measured size. Real liners and caps are often amorphous, and ours are crystals."], "members": [{"member": "coincidence interface of NiAl(110) with N-terminated wurtzite AlN(000-1)", "note": "The clean interface already has Ni on a site of the crystal's Al (2.8 Å from the plane). Sites here are named by their atoms in the clean cell. So a guest or vacancy in such an atom's place is really on the other sublattice, and its binding includes that antisite's removal, while the other element in its place restores the crystal's order.", "r²SCAN": 2.33, "PBEsol": 2.29, "RPBE": 2.19}, {"member": "coincidence interface of NiAl(110) with O-terminated α-quartz SiO2(0001)", "note": "The clean interface already has Ni on sites of the crystal's Al (1.3 to 1.6 Å from the plane). Sites here are named by their atoms in the clean cell. So a guest or vacancy in such an atom's place is really on the other sublattice, and its binding includes that antisite's removal, while the other element in its place restores the crystal's order.", "r²SCAN": 1.63, "PBEsol": 1.72, "RPBE": 1.44}, {"member": "coincidence interface of NiAl(110) with Ru(0001)", "note": "For the Ni vacancy, at the interface: in this narrow cell it can travel through its periodic image, by a closed row of displaced atoms or by leaving a part of itself behind, which is no lone defect's route. Such forms, and the hops whose proposed paths do so, were set aside. For the Ni vacancy, at the interface: its highest hop along [1-10] moves 3 atoms at once, by 6.6 Å in all, in a cell only 8.1 Å wide, so its barrier may depend on that width.", "r²SCAN": 1.78, "PBEsol": 1.58, "RPBE": 1.47}, {"member": "coincidence interface of NiAl(110) with Ta-terminated WC-type TaN(0001)", "note": "For the Ni vacancy, at the interface: in this narrow cell it can travel through its periodic image, by a closed row of displaced atoms or by leaving a part of itself behind, which is no lone defect's route. Such forms, and the hops whose proposed paths do so, were set aside. ", "r²SCAN": 2.67, "PBEsol": 2.53, "RPBE": 2.34}, {"member": "coincidence interface of NiAl(110) with bcc Ta(110)", "r²SCAN": 1.44, "PBEsol": 1.31, "RPBE": 1.2}], "agreement": {"margin": 0.05, "all methods": {"on_each_member's_sign": {"agree": 5, "disagree": 0}, "on_each_pair's_order": {"agree": 9, "disagree": 1}}, "PBEsol against r²SCAN": {"on_each_member's_sign": {"agree": 5, "disagree": 0}, "on_each_pair's_order": {"agree": 9, "disagree": 1}, "mean_difference": -0.084, "mean_absolute_difference_as_percent_of_the_mean_size": 6.1, "mean_absolute_difference_in_changes_between_members_as_percent_of_their_mean_size": 21.5}, "RPBE against r²SCAN": {"on_each_member's_sign": {"agree": 5, "disagree": 0}, "on_each_pair's_order": {"agree": 9, "disagree": 0, "too_close_to_tell": 1}, "mean_difference": -0.242, "mean_absolute_difference_as_percent_of_the_mean_size": 12.3, "mean_absolute_difference_in_changes_between_members_as_percent_of_their_mean_size": 15.8}}}, {"quantity": "segregation energy of the lowest state, in eV (negative where it's bound)", "methods_and_checks": ["r²SCAN forms and saddles in the DFT code, from a learned potential's search, with the other methods as single points on those structures, scaled to their own lattices. They're at 0 K, with one defect in a small periodic cell. Each migration barrier counts from the lowest state in its own cell, so an interface that binds the mover can have a higher one than the crystal and still carry more. A migration barrier leaves out the cost of forming the defect. Antisites weren't sought beside a guest, while one of the host's own defects stands for any small group that was found with that atom less or more. Guests weren't tried inside the liner or cap. This sort missed its lab check, of activation energies along wires' interfaces. Differences between liners or caps were off by 0.39 eV, or 128% of their measured size. Real liners and caps are often amorphous, and ours are crystals. "], "members": [{"member": "coincidence interface of NiAl(110) with N-terminated wurtzite AlN(000-1)", "note": "The clean interface already has Ni on a site of the crystal's Al (2.8 Å from the plane). Sites here are named by their atoms in the clean cell. So a guest or vacancy in such an atom's place is really on the other sublattice, and its binding includes that antisite's removal, while the other element in its place restores the crystal's order.", "r²SCAN": -1.24, "PBEsol": -1.04, "RPBE": -1.17}, {"member": "coincidence interface of NiAl(110) with O-terminated α-quartz SiO2(0001)", "note": "The clean interface already has Ni on sites of the crystal's Al (1.3 to 1.6 Å from the plane). Sites here are named by their atoms in the clean cell. So a guest or vacancy in such an atom's place is really on the other sublattice, and its binding includes that antisite's removal, while the other element in its place restores the crystal's order.", "r²SCAN": -1.12, "PBEsol": -1.01, "RPBE": -1.06}, {"member": "coincidence interface of NiAl(110) with Ru(0001)", "note": "For the Ni vacancy, at the interface: in this narrow cell it can travel through its periodic image, by a closed row of displaced atoms or by leaving a part of itself behind, which is no lone defect's route. Such forms, and the hops whose proposed paths do so, were set aside. For the Ni vacancy, at the interface: its highest hop along [1-10] moves 3 atoms at once, by 6.6 Å in all, in a cell only 8.1 Å wide, so its barrier may depend on that width.", "r²SCAN": -0.42, "PBEsol": -0.34, "RPBE": -0.35}, {"member": "coincidence interface of NiAl(110) with Ta-terminated WC-type TaN(0001)", "note": "For the Ni vacancy, at the interface: in this narrow cell it can travel through its periodic image, by a closed row of displaced atoms or by leaving a part of itself behind, which is no lone defect's route. Such forms, and the hops whose proposed paths do so, were set aside. ", "r²SCAN": -0.49, "PBEsol": -0.44, "RPBE": -0.39}, {"member": "coincidence interface of NiAl(110) with bcc Ta(110)", "r²SCAN": 0.0, "PBEsol": 0.02, "RPBE": 0.02}], "agreement": {"margin": 0.05, "all methods": {"on_each_member's_sign": {"agree": 4, "disagree": 0, "too_close_to_tell": 1}, "on_each_pair's_order": {"agree": 8, "disagree": 0, "too_close_to_tell": 2}}, "PBEsol against r²SCAN": {"on_each_member's_sign": {"agree": 4, "disagree": 0, "too_close_to_tell": 1}, "on_each_pair's_order": {"agree": 9, "disagree": 0, "too_close_to_tell": 1}, "mean_difference": 0.092, "mean_absolute_difference_as_percent_of_the_mean_size": 14.1, "mean_absolute_difference_in_changes_between_members_as_percent_of_their_mean_size": 13.2}, "RPBE against r²SCAN": {"on_each_member's_sign": {"agree": 4, "disagree": 0, "too_close_to_tell": 1}, "on_each_pair's_order": {"agree": 9, "disagree": 0, "too_close_to_tell": 1}, "mean_difference": 0.064, "mean_absolute_difference_as_percent_of_the_mean_size": 9.8, "mean_absolute_difference_in_changes_between_members_as_percent_of_their_mean_size": 5.3}}}, {"quantity": "migration barrier in the easiest direction less the perfect crystal's, in eV", "methods_and_checks": ["r²SCAN forms and saddles in the DFT code, from a learned potential's search, with the other methods as single points on those structures, scaled to their own lattices. They're at 0 K, with one defect in a small periodic cell. Each migration barrier counts from the lowest state in its own cell, so an interface that binds the mover can have a higher one than the crystal and still carry more. A migration barrier leaves out the cost of forming the defect. Antisites weren't sought beside a guest, while one of the host's own defects stands for any small group that was found with that atom less or more. Guests weren't tried inside the liner or cap. This sort missed its lab check, of activation energies along wires' interfaces. Differences between liners or caps were off by 0.39 eV, or 128% of their measured size. Real liners and caps are often amorphous, and ours are crystals."], "members": [{"member": "coincidence interface of NiAl(110) with N-terminated wurtzite AlN(000-1)", "note": "The clean interface already has Ni on a site of the crystal's Al (2.8 Å from the plane). Sites here are named by their atoms in the clean cell. So a guest or vacancy in such an atom's place is really on the other sublattice, and its binding includes that antisite's removal, while the other element in its place restores the crystal's order.", "r²SCAN": -0.46, "PBEsol": -0.35, "RPBE": -0.19}, {"member": "coincidence interface of NiAl(110) with O-terminated α-quartz SiO2(0001)", "note": "The clean interface already has Ni on sites of the crystal's Al (1.3 to 1.6 Å from the plane). Sites here are named by their atoms in the clean cell. So a guest or vacancy in such an atom's place is really on the other sublattice, and its binding includes that antisite's removal, while the other element in its place restores the crystal's order.", "r²SCAN": -1.16, "PBEsol": -0.92, "RPBE": -0.94}, {"member": "coincidence interface of NiAl(110) with Ru(0001)", "note": "For the Ni vacancy, at the interface: in this narrow cell it can travel through its periodic image, by a closed row of displaced atoms or by leaving a part of itself behind, which is no lone defect's route. Such forms, and the hops whose proposed paths do so, were set aside. For the Ni vacancy, at the interface: its highest hop along [1-10] moves 3 atoms at once, by 6.6 Å in all, in a cell only 8.1 Å wide, so its barrier may depend on that width.", "r²SCAN": -1.01, "PBEsol": -1.06, "RPBE": -0.91}, {"member": "coincidence interface of NiAl(110) with Ta-terminated WC-type TaN(0001)", "note": "For the Ni vacancy, at the interface: in this narrow cell it can travel through its periodic image, by a closed row of displaced atoms or by leaving a part of itself behind, which is no lone defect's route. Such forms, and the hops whose proposed paths do so, were set aside. ", "r²SCAN": -0.12, "PBEsol": -0.11, "RPBE": -0.04}, {"member": "coincidence interface of NiAl(110) with bcc Ta(110)", "r²SCAN": -1.36, "PBEsol": -1.33, "RPBE": -1.18}], "agreement": {"margin": 0.05, "all methods": {"on_each_member's_sign": {"agree": 4, "disagree": 0, "too_close_to_tell": 1}, "on_each_pair's_order": {"agree": 9, "disagree": 1}}, "PBEsol against r²SCAN": {"on_each_member's_sign": {"agree": 5, "disagree": 0}, "on_each_pair's_order": {"agree": 9, "disagree": 1}, "mean_difference": 0.068, "mean_absolute_difference_as_percent_of_the_mean_size": 10.7, "mean_absolute_difference_in_changes_between_members_as_percent_of_their_mean_size": 21.4}, "RPBE against r²SCAN": {"on_each_member's_sign": {"agree": 4, "disagree": 0, "too_close_to_tell": 1}, "on_each_pair's_order": {"agree": 9, "disagree": 0, "too_close_to_tell": 1}, "mean_difference": 0.17, "mean_absolute_difference_as_percent_of_the_mean_size": 20.7, "mean_absolute_difference_in_changes_between_members_as_percent_of_their_mean_size": 15.7}}}, {"quantity": "activation energy of that mover's dilute flux in the easiest direction less the perfect crystal's, in eV (with the segregation energy counted)", "methods_and_checks": ["r²SCAN forms and saddles in the DFT code, from a learned potential's search, with the other methods as single points on those structures, scaled to their own lattices. They're at 0 K, with one defect in a small periodic cell. Each migration barrier counts from the lowest state in its own cell, so an interface that binds the mover can have a higher one than the crystal and still carry more. A migration barrier leaves out the cost of forming the defect. Antisites weren't sought beside a guest, while one of the host's own defects stands for any small group that was found with that atom less or more. Guests weren't tried inside the liner or cap. This sort missed its lab check, of activation energies along wires' interfaces. Differences between liners or caps were off by 0.39 eV, or 128% of their measured size. Real liners and caps are often amorphous, and ours are crystals. "], "members": [{"member": "coincidence interface of NiAl(110) with N-terminated wurtzite AlN(000-1)", "note": "The clean interface already has Ni on a site of the crystal's Al (2.8 Å from the plane). Sites here are named by their atoms in the clean cell. So a guest or vacancy in such an atom's place is really on the other sublattice, and its binding includes that antisite's removal, while the other element in its place restores the crystal's order.", "r²SCAN": -1.7, "PBEsol": -1.39, "RPBE": -1.36}, {"member": "coincidence interface of NiAl(110) with O-terminated α-quartz SiO2(0001)", "note": "The clean interface already has Ni on sites of the crystal's Al (1.3 to 1.6 Å from the plane). Sites here are named by their atoms in the clean cell. So a guest or vacancy in such an atom's place is really on the other sublattice, and its binding includes that antisite's removal, while the other element in its place restores the crystal's order.", "r²SCAN": -2.28, "PBEsol": -1.93, "RPBE": -1.99}, {"member": "coincidence interface of NiAl(110) with Ru(0001)", "note": "For the Ni vacancy, at the interface: in this narrow cell it can travel through its periodic image, by a closed row of displaced atoms or by leaving a part of itself behind, which is no lone defect's route. Such forms, and the hops whose proposed paths do so, were set aside. For the Ni vacancy, at the interface: its highest hop along [1-10] moves 3 atoms at once, by 6.6 Å in all, in a cell only 8.1 Å wide, so its barrier may depend on that width.", "r²SCAN": -1.44, "PBEsol": -1.4, "RPBE": -1.26}, {"member": "coincidence interface of NiAl(110) with Ta-terminated WC-type TaN(0001)", "note": "For the Ni vacancy, at the interface: in this narrow cell it can travel through its periodic image, by a closed row of displaced atoms or by leaving a part of itself behind, which is no lone defect's route. Such forms, and the hops whose proposed paths do so, were set aside. ", "r²SCAN": -0.61, "PBEsol": -0.55, "RPBE": -0.43}, {"member": "coincidence interface of NiAl(110) with bcc Ta(110)", "r²SCAN": -1.35, "PBEsol": -1.31, "RPBE": -1.16}], "agreement": {"margin": 0.05, "all methods": {"on_each_member's_sign": {"agree": 5, "disagree": 0}, "on_each_pair's_order": {"agree": 9, "disagree": 0, "too_close_to_tell": 1}}, "PBEsol against r²SCAN": {"on_each_member's_sign": {"agree": 5, "disagree": 0}, "on_each_pair's_order": {"agree": 9, "disagree": 0, "too_close_to_tell": 1}, "mean_difference": 0.16, "mean_absolute_difference_as_percent_of_the_mean_size": 10.8, "mean_absolute_difference_in_changes_between_members_as_percent_of_their_mean_size": 24.1}, "RPBE against r²SCAN": {"on_each_member's_sign": {"agree": 5, "disagree": 0}, "on_each_pair's_order": {"agree": 10, "disagree": 0}, "mean_difference": 0.236, "mean_absolute_difference_as_percent_of_the_mean_size": 16.0, "mean_absolute_difference_in_changes_between_members_as_percent_of_their_mean_size": 11.7}}}]}